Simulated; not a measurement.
{"formula": "CsCmGeS4", "space_group": "P2_12_12_1", "property": "magnetic ground state among collinear orders", "method": {"name": "r²SCAN+rVV10", "program": "dft", "known_error": "On compounds of Ce, Yb and the actinides in our tests, it told rightly whether a magnet has a net moment or is an antiferromagnet in 29 of 41, and gave moments to 30 of 43 that have no magnetic order."}, "notes": ["The moments are spins alone, and a site's is that within a sphere whose radius is about 0.4 of its atom's shortest bond.", "The values with spin–orbit coupling rest on a further run, with no atom moved and the spins started along c. All the others leave it out.", "Nearly all the compounds of Cm from which the hull is built are copies of like elements' compounds, so a missing competing phase is likelier than usual.", "The gap in r²SCAN+rVV10 is typically 20 to 30% too narrow, by our tests."], "caution": "Some of these results are doubtful; see the notes after them.", "values": {"magnetic_order": "antiferromagnetic", "kind_of_order_is_decided_in_this_method": true, "net_moment_μB_per_formula_unit": 0.0, "site_moments_μB": {"Cm": [6.73, -6.73]}, "with_spin_orbit": {"sizes_of_spin_moments_μB": {"Cm": 6.56}}, "without_it_on_the_same_k_points": {"sizes_of_spin_moments_μB": {"Cm": 6.73}}, "list_of_orders": [{"order": "spins opposed in all of the Cm–Cm pairs at 4.40 Å, none at 5.15 Å and half at 8.86 Å", "energy_meV_per_magnetic_atom": -2.8}, {"order": "the ground state's order (spins opposed in all of the Cm–Cm pairs at 4.40 Å, all at 5.15 Å and none at 8.86 Å)", "energy_meV_per_magnetic_atom": -2.7}, {"order": "spins opposed in all of the Cm–Cm pairs at 4.40 Å, all at 5.15 Å and all at 8.86 Å", "energy_meV_per_magnetic_atom": -2.7}, {"order": "spins opposed in all of the Cm–Cm pairs at 4.40 Å, all at 5.15 Å and half at 8.86 Å", "energy_meV_per_magnetic_atom": -2.6}, {"order": "parallel spins", "energy_meV_per_magnetic_atom": 0}]}, "structure": {"cell": {"a": 6.479, "b": 6.771, "c": 17.672}, "sites": [["Cs", "4a", 0.007, 0.0086, 0.0314], ["Cm", "4a", 0.2073, 0.0176, 0.773], ["Ge", "4a", 0.21, 0.5176, 0.1646], ["S", "4a", 0.0592, 0.0142, 0.4096], ["S", "4a", 0.061, 0.2441, 0.6447], ["S", "4a", 0.0995, 0.7528, 0.6525], ["S", "4a", 0.106, 0.5762, 0.2817]], "relaxed_in": "r²SCAN+rVV10", "starting_structure": "a guess, made by putting other elements into another crystal's structure, with its cell estimated from like compounds, by learned potentials and a fit to DFT's volumes"}, "ground_state": {"method": "r²SCAN+rVV10", "program": "dft", "energy_above_hull_meV_per_atom": 0}, "notes_on_the_results": {"notes": ["By their coarse meshes of k-points, the list's energies can be several meV off.", "Spins are opposed in all of the Cm–Cm pairs at 4.40 Å and in all at 5.15 Å. The spins form alternating (010) layers, 3.4 Å apart.", "This is the lowest state found from 15 collinear starts. The list's distances and energies, per Cm, are from rougher runs with fewer k-points, on the structure relaxed from parallel spins. With the full k-points, and relaxed only where that promised a gain, this state lies 2.7 meV per Cm below parallel spins. Relaxing this order promised next to no gain, so its structure is the one to which the parallel start relaxed. The order that is lowest in the list has no final run to set against this one, so the pattern of the opposed spins is in doubt. The list leaves out further states, from −1.5 up."]}}